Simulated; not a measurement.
{"material": "Imm2 Cu₂GeTe₃(101) on C2/m In₂Si₂O₇(010)", "family": "metals on semiconductors and insulators", "design": {"substrate": "In2Si2O7", "film": "Cu2GeTe3", "fit": 1}, "method": "One abrupt interface between two stoichiometric slabs in vacuum, at 0 K, with the film strained to the substrate. Indices are on the axes of each space group's standard setting. Each crystal was relaxed beforehand in r²SCAN+rVV10 in VASP. The learned potential PET-MAD ranked its faces and endings, and with D3 chose the arrangement, and but for magnetic metals and some other magnets set the film's thinning and inner displacements and each slab's far face, which DFT holds as they are. r²SCAN+rVV10 in our DFT code (PAW, 480 eV, dipole correction) relaxed up to 6 Å on each side of the interface, and the same atoms of each slab alone, for up to three pairs of endings. The values are those of the pair with the highest work of separation less the cost of its two cuts, which is the potential's less what the bare slabs gain in DFT. Band edges are those of the unstrained bulk crystals in HSE06, plus any spin–orbit shift from r²SCAN in VASP, lined up by the atoms' potentials in each slab's middle, and followed to the interface along any field there.", "check_against_measurements": {"summary": "The barriers were compared with published measurements on 249 pairs, whatever face was measured and with a pair's two barriers related by its measured gap, and were 0.45 eV off for electrons and 0.53 for holes (root mean square), with the largest misses on wide gaps. Their differences between two substrates under one metal beat predicting none, though for electrons only narrowly without the gaps of over 5 eV, but those between two metals on one substrate didn't: they were 0.44 eV off against 0.38, though 70% of those measured at 0.2 eV or more had the right sign. The works were compared with those of 62 pairs, mostly from liquid drops on ceramics or glass and then raised by 28% (the median by which the solid metals' calculated surface energies exceed their liquids' measured surface tensions), and were 0.76 J/m² too high on average, most of all on nitrides, SiC and diamond, and their differences were worse than predicting none (1.04 against 0.54 J/m²). The dipole is unchecked. Where two metals' barriers were calculated to differ by 0.65 eV or more, the measured difference was typically a third of that, so a ranking of metals is the calculation's, and may not hold in real contacts. The 25 electron barriers that were calculated at 0.6 eV or less, with 1.5 eV or more for holes, were 0.5 eV too low on average. About a fifth of the library was added after this comparison: most of its magnets, ordered alloys and semimetals, every crystal of over 24 atoms, and those with Pr, Nd or a noble gas. Eleven electron barriers with those metals, seven of them Cr's, were then 0.77 eV off, or 0.43 without Cr on BN, which was 2.2 eV too low. Three more were stopped unfinished.", "properties": {"electron barrier": {"bar": "missed, with an error in a change of substrate of 0.63 eV, against a bar of 0.40 and 1.31 for predicting no change", "least_change_taken_as_resolved": "0.65 eV"}, "hole barrier": {"bar": "missed, with an error in a change of substrate of 0.80 eV, against a bar of 0.40 and 1.71 for predicting no change", "least_change_taken_as_resolved": "0.8 eV"}}, "failed": {"a barrier's change between two metals on one substrate": "an error of 0.44 eV, against a bar of 0.40 and 0.38 for predicting no change", "work of separation": "an error in a change of 1.04 J/m², against a bar of 0.45 and 0.54 for predicting no change"}}, "known_limit": "Against measurements of liquid metals on crystals with a gap, this method's works of separation did worse than predicting no change. They are those of ideal, clean faces, and can be many times the measured ones, above all on diamond, SiC and nitrides.", "warnings": ["Nothing tests how far the two crystals would react in time, or whether this interface could be grown. Other faces, endings or oxygen contents can give very different values."], "caution": "Some of these results are doubtful; see the notes after them.", "substrate": {"formula": "In2Si2O7", "space_group": "C2/m", "lattice_lengths_A": [6.643, 8.621, 4.704], "face": "(010)", "cells_in_the_ending": 1, "outer_planes_before_relaxing": "In, O₂ at 0.3 Å, Si₂O₃ at 1.7 Å", "on_the_relaxed_bare_face": "each element's outermost atom lies at a depth of 0.0 Å for O, 0.1 Å for In and 1.4 Å for Si", "hse06_gap_eV": 4.78, "r2scan_rvv10_gap_without_spin_orbit_coupling_eV": 3.6, "spin_orbit_coupling_included": true, "bare_ionisation_energy_eV": 7.86, "bare_electron_affinity_eV": 3.09}, "film": {"formula": "Cu2GeTe3", "space_group": "Imm2", "lattice_lengths_A": [4.28, 12.592, 5.886], "face": "(101)", "cells_in_the_ending": 1, "outer_planes_before_relaxing": "Cu₂Ge, Te₃ at 0.9 Å", "on_the_relaxed_bare_face": "each element's outermost atom lies at a depth of 0.0 Å for Ge, 1.1 Å for Cu and 1.3 Å for Te", "note": "The lattice lengths are the unstrained crystal's, and the bare levels the strained film's.", "bare_work_function_eV": 4.61}, "fit": "2 cells of Cu₂GeTe₃(101) on 3 of In₂Si₂O₇(010), with [11-1] along [101], in 91.4 Å² and 213 atoms; the film is strained by +3.6% and −3.7% in the plane and +0.1% along its normal", "values": {"electron_barrier_eV": 1.51, "hole_barrier_eV": 3.27, "work_of_separation_J_per_m2": 1.12, "shortest_distance_across_A": 1.79, "interface_dipole_eV": 0.02}, "standard_errors": {}, "definitions": {"electron_barrier_eV": "The substrate's conduction edge less the Fermi level.", "hole_barrier_eV": "The Fermi level less the substrate's valence edge.", "work_of_separation_J_per_m2": "The energy to part the interface into two relaxed slabs, with the film still strained.", "shortest_distance_across_A": "The shortest distance between an atom of the substrate and one of the film.", "interface_dipole_eV": "How far joining raises the film's levels against the substrate's, from where a common vacuum level puts them."}, "search": ["the learned potential PET-MAD, with D3's dispersion, relaxed 32 placings, and has a work of separation of 1.12 J/m² for this one", "In₂Si₂O₇ ends, before relaxing and in one cell of its face, in In, O₂ at 0.3 Å, Si₂O₃ at 1.7 Å", "Cu₂GeTe₃ ends, before relaxing and in one cell of its face, in Cu₂Ge, Te₃ at 0.9 Å"], "other_endings": [], "bonding": "shortest distance across 1.79 Å (Ge–O, the film's atom first); contacts within 1.17 times their covalent radii and 0.7 Å of both atoms' shortest: Ge–O 1.1 per nm² at 1.79 Å, Cu–O 4.4 per nm² at 1.94–2.05 Å, Ge–In 1.1 per nm² at 2.55 Å, Cu–In 1.1 per nm² at 2.87 Å, Te–In 2.2 per nm² at 2.94–3.17 Å", "structure": {"cell_A": [[3.236, 6.479, 0.0], [-10.877, 6.479, 0.0], [0.0, 0.0, 48.0]], "symbols": "In O O Si Si O O O O O In In O O Si Si O O O O O In In O O Si Si O O O O O In In O O Si Si O O O O O In In O O Si Si O O O O O In In O O Si Si O O O O O In In O O Si Si O O O O O In In O O Si Si O O O O O In In O O Si Si O O O O O In In O O Si Si O O O O O In In O O Si Si O O O O O In In O O Si Si O O O O O In In O O Si Si O O O O O In In O O Si Si O O O O O In In O O Si Si O O O O O In Te Te Te Ge Cu Cu Te Te Te Ge Cu Cu Te Te Te Ge Cu Cu Te Te Te Ge Cu Cu Te Te Te Ge Cu Cu Te Te Te Ge Cu Cu Te Te Te Ge Cu Cu Te Te Te Ge Cu Cu", "substrate_atoms": 165, "positions_from_the_learned_potential_A": [[-6.91, 9.72, 7.4], [-5.46, 8.28, 7.29], [-6.89, 4.68, 7.29], [-7.73, 5.08, 8.64], [-4.62, 7.88, 8.64], [-3.82, 6.48, 8.39], [-5.73, 10.52, 8.92], [-3.38, 8.92, 8.92], [-6.81, 5.06, 10.0], [-5.54, 7.9, 10.0], [-6.91, 9.72, 10.49], [-1.47, 6.48, 11.41], [-6.24, 11.24, 11.76], [-2.87, 8.19, 11.76], [-3.81, 8.29, 13.09], [-5.3, 11.15, 13.09], [-4.55, 9.72, 13.09], [-5.0, 7.19, 13.09], [-7.34, 5.77, 13.09], [-2.89, 8.19, 14.44], [-6.22, 11.24, 14.44], [-1.47, 6.48, 14.75], [-6.91, 9.72, 15.74], [-5.49, 8.0, 16.06], [-6.86, 4.96, 16.06], [-7.78, 5.05, 17.4], [-4.57, 7.91, 17.4], [-3.82, 6.48, 17.4], [-5.74, 10.43, 17.4], [-3.37, 9.01, 17.4], [-6.86, 4.96, 18.75], [-5.49, 8.0, 18.75], [-6.91, 9.72, 19.06], [-1.47, 6.48, 20.05], [-6.22, 11.24, 20.37], [-2.89, 8.19, 20.37], [-3.81, 8.29, 21.71], [-5.3, 11.15, 21.71], [-4.55, 9.72, 21.71], [-5.0, 7.19, 21.71], [-7.34, 5.77, 21.71], [-2.88, 8.17, 23.05], [-6.24, 11.28, 23.04], [-1.46, 6.46, 23.37], [-2.19, 9.68, 24.31], [-5.55, 8.15, 24.56], [-6.79, 4.91, 24.64], [-7.67, 5.01, 26.0], [-4.66, 7.91, 25.9], [-8.27, 6.5, 26.02], [-5.72, 10.52, 25.91], [-3.39, 8.92, 26.01], [-6.79, 4.82, 27.37], [-5.55, 7.93, 27.26], [-2.17, 9.66, 27.57], [-0.74, 3.24, 7.4], [0.71, 1.8, 7.29], [-8.36, 11.16, 7.29], [1.68, 5.08, 8.64], [-9.32, 7.88, 8.64], [-8.52, 6.48, 8.39], [0.44, 4.04, 8.92], [-8.09, 8.92, 8.92], [-8.28, 11.54, 10.0], [0.63, 1.42, 10.0], [-0.74, 3.24, 10.49], [-6.17, 6.48, 11.41], [-0.07, 4.77, 11.76], [-7.58, 8.19, 11.76], [-8.51, 8.29, 13.09], [0.87, 4.67, 13.09], [1.62, 3.24, 13.09], [-9.71, 7.19, 13.09], [2.07, 5.77, 13.09], [-7.59, 8.19, 14.44], [-0.05, 4.76, 14.44], [-6.17, 6.48, 14.75], [-0.73, 3.24, 15.74], [0.68, 1.52, 16.06], [-8.33, 11.43, 16.06], [1.63, 5.05, 17.4], [-9.27, 7.91, 17.4], [-8.52, 6.48, 17.4], [0.43, 3.95, 17.4], [-8.08, 9.01, 17.4], [-8.33, 11.43, 18.75], [0.68, 1.52, 18.75], [-0.73, 3.24, 19.06], [-6.17, 6.48, 20.05], [-0.05, 4.76, 20.37], [-7.59, 8.19, 20.37], [-8.51, 8.29, 21.71], [0.87, 4.67, 21.71], [1.62, 3.24, 21.71], [-9.71, 7.19, 21.71], [2.07, 5.77, 21.71], [-7.64, 8.18, 23.07], [-0.05, 4.75, 23.07], [-6.15, 6.49, 23.37], [-6.95, 9.77, 24.27], [0.68, 1.44, 24.81], [-8.33, 11.49, 24.78], [1.59, 5.04, 26.11], [-9.14, 7.85, 26.04], [0.76, 6.42, 26.17], [0.43, 3.89, 26.05], [-8.03, 9.03, 25.96], [2.43, 4.87, 27.51], [-9.86, 7.94, 27.52], [-6.85, 9.81, 27.5], [-5.44, 3.24, 7.4], [-0.76, 8.28, 7.29], [-2.18, 4.68, 7.29], [-3.03, 5.08, 8.64], [0.09, 7.88, 8.64], [0.88, 6.48, 8.39], [-4.26, 4.04, 8.92], [-1.92, 2.44, 8.92], [-2.1, 5.06, 10.0], [-0.84, 7.9, 10.0], [-2.2, 9.72, 10.49], [-0.0, 0.0, 11.41], [-4.77, 4.77, 11.76], [-1.4, 1.71, 11.76], [-2.34, 1.81, 13.09], [-3.83, 4.67, 13.09], [-3.09, 3.24, 13.09], [-0.3, 7.19, 13.09], [-2.64, 5.77, 13.09], [-1.42, 1.72, 14.44], [-4.75, 4.76, 14.44], [0.0, 0.0, 14.75], [-2.2, 9.72, 15.74], [-0.78, 8.0, 16.06], [-2.15, 4.96, 16.06], [-3.08, 5.05, 17.4], [0.14, 7.91, 17.4], [0.88, 6.48, 17.4], [-4.27, 3.95, 17.4], [-1.9, 2.53, 17.4], [-2.15, 4.96, 18.75], [-0.78, 8.0, 18.75], [-2.2, 9.72, 19.06], [0.0, 0.0, 20.05], [-4.75, 4.76, 20.37], [-1.42, 1.72, 20.37], [-2.34, 1.81, 21.71], [-3.83, 4.67, 21.71], [-3.09, 3.24, 21.71], [-0.3, 7.19, 21.71], [-2.64, 5.77, 21.71], [-1.41, 1.72, 23.07], [-4.74, 4.76, 23.06], [-0.01, 0.02, 23.38], [-0.75, 3.23, 24.39], [-0.81, 7.96, 24.73], [-2.08, 4.96, 24.76], [-3.2, 5.16, 25.93], [0.07, 7.88, 26.12], [-4.05, 6.46, 25.54], [-4.26, 3.95, 25.95], [-1.87, 2.41, 26.04], [-2.61, 5.42, 27.42], [-0.78, 8.12, 27.47], [-0.55, 2.82, 27.65], [-4.57, 3.76, 40.66], [-1.0, 5.98, 40.7], [-4.68, 8.12, 40.71], [-2.11, 3.78, 39.87], [-2.3, 8.03, 39.8], [-5.67, 5.93, 39.78], [1.33, 5.83, 37.22], [-2.13, 8.08, 37.24], [-1.98, 3.66, 37.15], [-3.28, 5.91, 36.39], [-3.38, 10.09, 36.32], [0.23, 7.93, 36.31], [0.13, 7.94, 33.74], [0.35, 3.7, 33.79], [-3.2, 5.75, 33.65], [-0.66, 1.47, 32.87], [-0.8, 5.75, 32.77], [-4.21, 3.51, 32.67], [-4.33, 4.18, 30.13], [-0.58, 6.09, 30.26], [-0.47, 1.16, 30.32], [-2.04, 4.52, 28.85], [-1.87, 8.26, 30.08], [1.75, 5.48, 29.28], [-8.39, 10.24, 40.66], [-8.06, 5.98, 40.7], [-0.86, 1.64, 40.71], [-5.93, 10.26, 39.87], [-9.35, 8.03, 39.8], [1.38, 5.93, 39.78], [-5.73, 5.83, 37.22], [-9.19, 8.08, 37.24], [-5.8, 10.14, 37.15], [-7.1, 12.39, 36.39], [0.44, 3.61, 36.32], [-6.82, 7.93, 36.31], [-6.86, 7.97, 33.81], [-3.27, 10.19, 33.77], [-6.98, 12.23, 33.73], [-4.43, 8.04, 32.92], [-7.79, 5.77, 32.98], [-8.12, 10.05, 33.1], [-8.21, 9.9, 30.59], [-7.67, 5.85, 30.43], [-4.43, 7.97, 30.26], [-5.75, 10.22, 29.75], [-8.93, 7.74, 29.33], [-6.48, 6.61, 28.36]], "relaxed_positions_A": [[-6.91, 9.72, 7.4], [-5.46, 8.28, 7.29], [-6.89, 4.68, 7.29], [-7.73, 5.08, 8.64], [-4.62, 7.88, 8.64], [-3.82, 6.48, 8.39], [-5.73, 10.52, 8.92], [-3.38, 8.92, 8.92], [-6.81, 5.06, 10.0], [-5.54, 7.9, 10.0], [-6.91, 9.72, 10.49], [-1.47, 6.48, 11.41], [-6.24, 11.24, 11.76], [-2.87, 8.19, 11.76], [-3.81, 8.29, 13.09], [-5.3, 11.15, 13.09], [-4.55, 9.72, 13.09], [-5.0, 7.19, 13.09], [-7.34, 5.77, 13.09], [-2.89, 8.19, 14.44], [-6.22, 11.24, 14.44], [-1.47, 6.48, 14.75], [-6.91, 9.72, 15.74], [-5.49, 8.0, 16.06], [-6.86, 4.96, 16.06], [-7.78, 5.05, 17.4], [-4.57, 7.91, 17.4], [-3.82, 6.48, 17.4], [-5.74, 10.43, 17.4], [-3.37, 9.01, 17.4], [-6.86, 4.96, 18.75], [-5.49, 8.0, 18.75], [-6.91, 9.72, 19.06], [-1.47, 6.48, 20.05], [-6.22, 11.24, 20.37], [-2.89, 8.19, 20.37], [-3.81, 8.29, 21.71], [-5.3, 11.15, 21.71], [-4.55, 9.72, 21.71], [-5.0, 7.19, 21.71], [-7.34, 5.77, 21.71], [-2.87, 8.18, 23.04], [-6.24, 11.28, 23.04], [-1.46, 6.46, 23.38], [-2.18, 9.68, 24.32], [-5.54, 8.16, 24.54], [-6.8, 4.88, 24.61], [-7.67, 5.01, 25.98], [-4.65, 7.9, 25.88], [-8.24, 6.52, 25.96], [-5.74, 10.53, 25.92], [-3.38, 8.91, 26.0], [-6.78, 4.84, 27.34], [-5.55, 7.92, 27.24], [-2.18, 9.66, 27.59], [-0.74, 3.24, 7.4], [0.71, 1.8, 7.29], [-8.36, 11.16, 7.29], [1.68, 5.08, 8.64], [-9.32, 7.88, 8.64], [-8.52, 6.48, 8.39], [0.44, 4.04, 8.92], [-8.09, 8.92, 8.92], [-8.28, 11.54, 10.0], [0.63, 1.42, 10.0], [-0.74, 3.24, 10.49], [-6.17, 6.48, 11.41], [-0.07, 4.77, 11.76], [-7.58, 8.19, 11.76], [-8.51, 8.29, 13.09], [0.87, 4.67, 13.09], [1.62, 3.24, 13.09], [-9.71, 7.19, 13.09], [2.07, 5.77, 13.09], [-7.59, 8.19, 14.44], [-0.05, 4.76, 14.44], [-6.17, 6.48, 14.75], [-0.73, 3.24, 15.74], [0.68, 1.52, 16.06], [-8.33, 11.43, 16.06], [1.63, 5.05, 17.4], [-9.27, 7.91, 17.4], [-8.52, 6.48, 17.4], [0.43, 3.95, 17.4], [-8.08, 9.01, 17.4], [-8.33, 11.43, 18.75], [0.68, 1.52, 18.75], [-0.73, 3.24, 19.06], [-6.17, 6.48, 20.05], [-0.05, 4.76, 20.37], [-7.59, 8.19, 20.37], [-8.51, 8.29, 21.71], [0.87, 4.67, 21.71], [1.62, 3.24, 21.71], [-9.71, 7.19, 21.71], [2.07, 5.77, 21.71], [-7.63, 8.18, 23.07], [-0.05, 4.75, 23.06], [-6.15, 6.49, 23.37], [-6.95, 9.77, 24.28], [0.68, 1.44, 24.79], [-8.35, 11.49, 24.76], [1.58, 5.04, 26.11], [-9.13, 7.85, 26.02], [0.75, 6.41, 26.14], [0.42, 3.88, 26.05], [-8.03, 9.04, 25.95], [2.43, 4.88, 27.5], [-9.84, 7.93, 27.5], [-6.86, 9.79, 27.52], [-5.44, 3.24, 7.4], [-0.76, 8.28, 7.29], [-2.18, 4.68, 7.29], [-3.03, 5.08, 8.64], [0.09, 7.88, 8.64], [0.88, 6.48, 8.39], [-4.26, 4.04, 8.92], [-1.92, 2.44, 8.92], [-2.1, 5.06, 10.0], [-0.84, 7.9, 10.0], [-2.2, 9.72, 10.49], [-0.0, 0.0, 11.41], [-4.77, 4.77, 11.76], [-1.4, 1.71, 11.76], [-2.34, 1.81, 13.09], [-3.83, 4.67, 13.09], [-3.09, 3.24, 13.09], [-0.3, 7.19, 13.09], [-2.64, 5.77, 13.09], [-1.42, 1.72, 14.44], [-4.75, 4.76, 14.44], [0.0, 0.0, 14.75], [-2.2, 9.72, 15.74], [-0.78, 8.0, 16.06], [-2.15, 4.96, 16.06], [-3.08, 5.05, 17.4], [0.14, 7.91, 17.4], [0.88, 6.48, 17.4], [-4.27, 3.95, 17.4], [-1.9, 2.53, 17.4], [-2.15, 4.96, 18.75], [-0.78, 8.0, 18.75], [-2.2, 9.72, 19.06], [0.0, 0.0, 20.05], [-4.75, 4.76, 20.37], [-1.42, 1.72, 20.37], [-2.34, 1.81, 21.71], [-3.83, 4.67, 21.71], [-3.09, 3.24, 21.71], [-0.3, 7.19, 21.71], [-2.64, 5.77, 21.71], [-1.41, 1.72, 23.06], [-4.74, 4.76, 23.05], [-0.02, 0.01, 23.38], [-0.75, 3.23, 24.4], [-0.79, 7.97, 24.71], [-2.09, 4.96, 24.76], [-3.2, 5.16, 25.93], [0.07, 7.88, 26.11], [-4.06, 6.45, 25.5], [-4.27, 3.95, 25.97], [-1.86, 2.41, 26.04], [-2.62, 5.45, 27.42], [-0.78, 8.12, 27.45], [-0.54, 2.81, 27.66], [-4.56, 3.8, 40.66], [-0.99, 6.01, 40.7], [-4.68, 8.15, 40.71], [-2.1, 3.82, 39.87], [-2.29, 8.06, 39.8], [-5.66, 5.96, 39.78], [1.34, 5.86, 37.22], [-2.12, 8.11, 37.25], [-1.98, 3.7, 37.15], [-3.27, 5.94, 36.39], [-3.38, 10.12, 36.32], [0.24, 7.96, 36.31], [0.12, 7.94, 33.74], [0.36, 3.73, 33.81], [-3.19, 5.75, 33.65], [-0.66, 1.49, 32.89], [-0.81, 5.76, 32.76], [-4.23, 3.52, 32.69], [-4.33, 4.16, 30.14], [-0.56, 6.12, 30.24], [-0.38, 1.11, 30.33], [-2.03, 4.53, 28.84], [-1.91, 8.25, 30.07], [1.79, 5.49, 29.3], [-8.38, 10.28, 40.66], [-8.05, 6.01, 40.7], [-0.86, 1.67, 40.71], [-5.92, 10.3, 39.87], [-9.34, 8.06, 39.8], [1.39, 5.96, 39.78], [-5.72, 5.86, 37.22], [-9.18, 8.11, 37.25], [-5.8, 10.18, 37.15], [-7.09, 12.42, 36.39], [0.44, 3.65, 36.32], [-6.82, 7.96, 36.31], [-6.9, 7.96, 33.82], [-3.29, 10.22, 33.79], [-6.99, 12.23, 33.72], [-4.45, 8.04, 32.95], [-7.81, 5.77, 32.96], [-8.13, 10.05, 33.11], [-8.21, 9.91, 30.61], [-7.66, 5.86, 30.41], [-4.43, 7.95, 30.3], [-5.74, 10.21, 29.78], [-8.83, 7.78, 29.27], [-6.53, 6.63, 28.3]], "largest_force_eV_per_A": 0.079}, "notes_on_the_results": {"warnings": ["The joined cell has rearranged, moving an atom of Cu in Cu₂GeTe₃ by 1.5 Å, and another search could end elsewhere."]}, "run_times": ["structure search with the learned potential PET-MAD and D3 (213 atoms): 704 s on 16 vCPUs (AMD EPYC).", "r²SCAN+rVV10 potentials and edges of a bulk crystal in our DFT code (11 atoms): 7 s on 16 vCPUs (AMD EPYC).", "HSE06 band edges of a bulk crystal in our DFT code (11 atoms): 8 s on 16 vCPUs (AMD EPYC).", "r²SCAN+rVV10 relaxation of a slab in our DFT code, 3 runs (48 to 213 atoms): 62 to 1,082 s each on 16 vCPUs (AMD EPYC, Intel Xeon).", "r²SCAN+rVV10 single point of a slab in our DFT code (213 atoms): 476 s on 60 vCPUs (Intel Xeon).", "r²SCAN+rVV10 single point of a slab in our DFT code, 2 runs (48 to 165 atoms): 91 to 260 s each on 16 vCPUs (AMD EPYC)."]}